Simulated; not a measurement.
{"formula": "YPtIn6", "space_group": "P4/mmm", "property": "orbital make-up of the electronic states", "method": {"name": "r²SCAN, with Löwdin's projections of the states", "program": "our DFT code", "known_error": "In our tests on 61 crystals, our DFT code and VASP agreed within 0.05 eV on a centre and 1 point on a share nine times in ten, but another choice of orbitals often changes a share by 10 to 60% of itself, and typically moves a centre by 0.1 eV, or by 0.3 for an early metal's d and 0.7 for a metal's p."}, "notes": ["Our DFT code projects the states on free atoms' orbitals, made orthogonal by Löwdin's method, and our own script averages over energy, so counts and shares are approximate.", "A shell's centre is the mean energy of the middle 80% of its filled states, over all its element's atoms, and its marks are the means around their 10% and 90% points. Its count includes its share of the bonds, so a formally empty shell has one too.", "Energies are from the Fermi level, and states are counted down to −12 eV, or −17 for Y 4d, In 5s and In 5p. A shell may have gaps between its marks, so its centre is a mean and needn't be a level. Weight in a distant band can pull a mark far out, and the centre too.", "Densities of states are of both spins, and are converged to about 5%, except beside narrow peaks and in dips. Those at the Fermi level are averaged over about 0.1 eV, so beside a steep edge they take in its tail.", "The rest of the states lies in shells that aren't named, such as most elements' outer s, or in no orbital, as between the atoms. Most metals' empty p shells aren't projected on, so their neighbours' counts and shares take in part of that weight.", "The d shell of Y is wide enough to take in part of the neighbours' states, so its weight in the filled states and at the Fermi level can be too high.", "These states are calculated without spin–orbit coupling, which would split In 5p and Pt 5d."], "values": {"filled_shells": {"Y 4d": {"electrons_per_atom": 1.9, "centre_eV": -2.15, "lower_mark_eV": -6.2, "upper_mark_eV": -0.4}, "Pt 5d": {"electrons_per_atom": 9.0, "centre_eV": -3.94, "lower_mark_eV": -5.4, "upper_mark_eV": -2.5}, "In 5s": {"electrons_per_atom": 1.0, "centre_eV": -6.34, "lower_mark_eV": -9.4, "upper_mark_eV": -2.1}, "In 5p": {"electrons_per_atom": 2.1, "centre_eV": -3.71, "lower_mark_eV": -8.0, "upper_mark_eV": -0.9}}, "states_at_the_fermi_level_per_eV_per_atom": 0.22, "mean_states_per_eV_per_atom_in_ranges_from_the_fermi_level": {"−1.5 to 0 eV": 0.32, "−0.3 to 0 eV": 0.23, "0 to 0.3 eV": 0.31, "0 to 1.5 eV": 0.61}, "shares_at_the_fermi_level_percent": {"In 5p": 49, "Y 4d": 27, "In 5s": 14, "Pt 5d": 5, "the rest": 5}, "states_at_the_fermi_level_per_eV_per_atom_of_its_element": {"Y 4d": 0.47, "Pt 5d": 0.078, "In 5s": 0.041, "In 5p": 0.14}}, "structure": {"cell": {"a": 4.51, "c": 9.678}, "sites": [["Y", "1a", 0, 0, 0], ["Pt", "1b", 0, 0, 0.5], ["In", "2h", 0.5, 0.5, 0.1401], ["In", "4i", 0, 0.5, 0.3347]], "relaxed_in": "r²SCAN", "starting_structure": "a guess, made by putting other elements into a known structure and scaling its cell"}, "ground_state": {"method": "r²SCAN", "program": "our DFT code", "energy_above_hull_meV_per_atom": 148, "magnetic_order": "none"}, "notes_on_the_results": {"notes": ["Within 1.5 eV of the Fermi level the density of states, per eV and atom and averaged over about 0.1 eV, is highest (0.83) at +0.65 eV. Within 1.5 eV of the Fermi level it is lowest (0.22) at the Fermi level."]}, "run_times": {"this_property": ["Our DFT code, r²SCAN single point with density of states (8 atoms, 256 k-points, 1,575-point k-mesh for the density of states): 12 s on 16 vCPUs (AMD EPYC)."]}}